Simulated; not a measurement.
{"subject": "Segregation of Ti to the Σ13 (510)[001] symmetric tilt boundary of Al (fcc)", "series": ["Guests at the Σ13 (510)[001] symmetric tilt boundary of Al (fcc), in which the guest changes", "Ti at the grain boundaries of Al (fcc), in which the boundary changes", "Ti at the Σ13 (510)[001] symmetric tilt boundary of fcc metals, in which the host changes"], "method": "Plane-wave PAW r²SCAN, at a cutoff of 360 eV, with no spin–orbit coupling, zero-point energy or entropy. The periodic cell has 204 sites and one guest for every 1.22 nm² of the boundary, 10.2 Å from its images. Its size is fixed, and its second boundary, whose atoms are held, is 13.7 Å away. The learned potential PET-MAD proposed forms at the boundary from 34 starts. r²SCAN relaxed 8 of those forms, mostly the likeliest to be lowest. The perfect crystal, in a cell of 256 sites, was searched likewise. The starts had the guest both on sites and in holes, and an atom that it replaces goes to the perfect crystal. A guest beside a vacancy wasn't tried, and a large one may lie lower there. Relaxations ran to 0.015 eV/Å, looser than the program's default, on 3 k-points with a Gaussian smearing of 0.25 eV. Each energy is a single point on 18 k-points, at a smearing of 0.15 eV, with a search for lower electronic states, extrapolated to no smearing. In those the program solves a few k-points and interpolates to the rest, which isn't its default, and the search's trials take a coarser mesh. The other cells' meshes are about as dense. The other methods are such single points on r²SCAN's lowest structures, scaled to their own volume of Al: PBEsol (330 eV, lengths × 1.0048) and RPBE (330 eV, lengths × 1.0177). Neighbours are an element's atoms up to 1.25 times as far as its nearest. A Bader charge is left out where the program warned that the basins are ill-defined. A segregation energy is a form's energy less that of the guest's lowest form in the perfect crystal, so a negative one means that the boundary binds it. Whether the guest would dissolve or precipitate isn't tested.", "known_errors": "In our tests on 14 cases in metals, twice the area moved the lowest segregation energy by 0.04 eV on average (6% of the mean size, and at most 0.20 eV), and the change in the work of separation by 0.05 eV on average (5% of the mean size, and at most 0.39 eV). Harder searches on other potentials found a form over 0.05 eV lower, in the bulk or at the boundary, in none of 40 random cases, and on the faces in 1 of 40.", "lab_check": "This sort missed its lab check, of segregation energies in metals. Differences between guests' enthalpies in one metal were off by 0.43 eV, or 139% of their measured size. The median of three of our higher-energy boundaries stood for a polycrystal. Ours is the lowest site's energy at 0 K, while a measurement is made hot, and averages over many sites.", "clean_boundary": {"method": "r²SCAN", "crystal": "fcc", "sigma": 13, "disorientation_deg": 22.62, "energy_J_m2": 0.67, "excess_volume_A": 0.38, "work_of_separation_J_m2": 1.64, "roomiest_hole_radius_A": 2.31, "roomiest_hole_radius_in_the_bulk_A": 2.0, "repeat_in_coincidence_cells": 1, "found_by": "A search of 1,780 trials on interatomic potentials, ranked by the learned PET-MAD, varied the grains' slide, the boundary's number of atoms and its repeat, at the crystal's composition. r²SCAN relaxed the lowest candidates, and this is the lowest of those that ended soundly, or the simplest that ties with it. Another form lies within 3% of its energy."}, "doubts": ["Some of these results are doubtful; see the notes after them."], "in_the_perfect_crystal": [{"form": "in place of Al", "r²SCAN": {"site_without_the_guest": {"neighbours": "12 Al at a mean 2.82 Å", "Voronoi_volume_A3": 15.9}, "guest_to_neighbours_A": {"Al": [2.8, 2.8, 2.8, 2.8, 2.8, 2.8, 2.8, 2.8, 2.8, 2.8, 2.81, 2.81]}, "guest_Voronoi_volume_A3": 15.6, "largest_move_of_the_host_A": 0.03, "guest_Bader_charge_e": 0.91}}], "at_the_boundary": [{"form": "in place of Al, 0.1 Å from the plane", "such_places_per_nm2": 2.46, "r²SCAN": {"site_without_the_guest": {"neighbours": "12 Al at a mean 2.83 Å", "Voronoi_volume_A3": 16.0}, "guest_to_neighbours_A": {"Al": [2.73, 2.73, 2.78, 2.79, 2.79, 2.8, 2.81, 2.81, 2.81, 2.81, 2.86, 2.87]}, "guest_Voronoi_volume_A3": 15.6, "largest_move_of_the_host_A": 0.08, "guest_Bader_charge_e": 0.91, "segregation_energy_eV": -0.16}}, {"form": "in place of Al, 3.0 Å from the plane", "such_places_per_nm2": 2.46, "r²SCAN": {"site_without_the_guest": {"neighbours": "11 Al at a mean 2.81 Å", "Voronoi_volume_A3": 16.6}, "guest_to_neighbours_A": {"Al": [2.73, 2.73, 2.75, 2.75, 2.78, 2.78, 2.81, 2.81, 2.82, 2.84, 2.84, 2.96]}, "guest_Voronoi_volume_A3": 15.5, "largest_move_of_the_host_A": 0.87, "guest_Bader_charge_e": 0.9, "segregation_energy_eV": -0.03}}, {"form": "in place of Al, 3.3 Å from the plane", "such_places_per_nm2": 2.46, "r²SCAN": {"site_without_the_guest": {"neighbours": "12 Al at a mean 2.84 Å", "Voronoi_volume_A3": 16.1}, "guest_to_neighbours_A": {"Al": [2.73, 2.73, 2.75, 2.75, 2.78, 2.78, 2.81, 2.81, 2.82, 2.84, 2.84, 2.96]}, "guest_Voronoi_volume_A3": 15.5, "largest_move_of_the_host_A": 0.22, "segregation_energy_eV": -0.01}}, {"form": "in place of Al, 3.8 Å from the plane", "such_places_per_nm2": 2.46, "r²SCAN": {"site_without_the_guest": {"neighbours": "12 Al at a mean 2.83 Å", "Voronoi_volume_A3": 16.0}, "guest_to_neighbours_A": {"Al": [2.76, 2.76, 2.79, 2.79, 2.79, 2.79, 2.79, 2.79, 2.82, 2.82, 2.83, 2.9]}, "guest_Voronoi_volume_A3": 15.6, "largest_move_of_the_host_A": 0.12, "guest_Bader_charge_e": 0.9, "segregation_energy_eV": 0.06}}, {"form": "in place of Al, 3.8 Å from the plane", "such_places_per_nm2": 2.46, "r²SCAN": {"site_without_the_guest": {"neighbours": "12 Al at a mean 2.82 Å", "Voronoi_volume_A3": 15.8}, "guest_to_neighbours_A": {"Al": [2.72, 2.72, 2.75, 2.8, 2.8, 2.81, 2.82, 2.83, 2.83, 2.84, 2.85, 2.86]}, "guest_Voronoi_volume_A3": 15.5, "largest_move_of_the_host_A": 0.12, "segregation_energy_eV": 0.1}}, {"form": "in place of Al, 2.1 Å from the plane", "such_places_per_nm2": 2.46, "r²SCAN": {"site_without_the_guest": {"neighbours": "12 Al at a mean 2.83 Å", "Voronoi_volume_A3": 16.0}, "guest_to_neighbours_A": {"Al": [2.68, 2.74, 2.77, 2.77, 2.8, 2.81, 2.81, 2.81, 2.84, 2.85, 2.88, 2.95]}, "guest_Voronoi_volume_A3": 15.6, "largest_move_of_the_host_A": 0.08, "guest_Bader_charge_e": 0.9, "segregation_energy_eV": 0.12}}, {"form": "in place of Al, 0.1 Å from the plane (the tightest site)", "such_places_per_nm2": 2.46, "r²SCAN": {"site_without_the_guest": {"neighbours": "10 Al at a mean 2.70 Å", "Voronoi_volume_A3": 14.9}, "guest_to_neighbours_A": {"Al": [2.65, 2.65, 2.66, 2.66, 2.67, 2.67, 2.67, 2.69, 2.76, 2.76]}, "guest_Voronoi_volume_A3": 14.7, "largest_move_of_the_host_A": 0.1, "guest_Bader_charge_e": 0.67, "segregation_energy_eV": 0.47}}, {"form": "in place of Al, 0.5 Å from the plane (the roomiest site)", "such_places_per_nm2": 2.46, "r²SCAN": {"site_without_the_guest": {"neighbours": "11 Al at a mean 3.03 Å", "Voronoi_volume_A3": 20.6}, "guest_off_that_site_A": 0.48, "guest_to_neighbours_A": {"Al": [2.84, 2.85, 2.97, 2.97, 2.99, 3.06, 3.08, 3.11, 3.12, 3.14, 3.23, 3.32, 3.33]}, "guest_Voronoi_volume_A3": 20.2, "largest_move_of_the_host_A": 0.11, "segregation_energy_eV": 0.53}}], "lowest_form": {"segregation_energy_eV": {"r²SCAN": -0.16, "PBEsol": -0.13, "RPBE": -0.12}, "agreement": "The methods agree on the sign. In r²SCAN, PBEsol and RPBE the boundary binds the guest. They span 0.04 eV, or 25% of the largest."}, "cohesion": {"method": "The cell is parted at the weakest cut that was found for the clean boundary (others may be as weak) by 13 Å of vacuum, with a dipole correction, and relaxed. The change in the work of separation is the guest's energy on the faces less that in its lowest form at the boundary (Rice and Wang's measure), so a positive one strengthens it and a negative one embrittles it. This is ideal brittle parting, with no plasticity, and it matters only as far as the guest gathers there. r²SCAN relaxed 4 of the potential's forms on the faces.", "lab_check": "This sort passed its lab check, of the sign of a guest's effect on cohesion in metals. Most of those measurements are loose, and the size of the change is unchecked.", "with_the_guest_in_its_lowest_form_on_or_just_under_either_face": {"form": "in place of Al, 2.7 Å beneath the outermost plane of a face", "r²SCAN": {"site_without_the_guest": {"neighbours": "12 Al at a mean 2.84 Å", "Voronoi_volume_A3": 16.2}, "guest_to_neighbours_A": {"Al": [2.78, 2.79, 2.79, 2.8, 2.8, 2.8, 2.8, 2.81, 2.83, 2.84, 2.84, 2.85]}, "guest_Voronoi_volume_A3": 15.7, "largest_move_of_the_host_A": 0.22, "guest_Bader_charge_e": 0.91, "change_in_work_function_eV": -0.02, "segregation_energy_eV": 0.13}, "change_in_work_of_separation_eV_per_guest": {"r²SCAN": 0.29, "PBEsol": 0.31, "RPBE": 0.31}, "at_this_coverage": {"r²SCAN": {"J_m2": 0.04, "percent_of_the_clean_work": 2.3}}, "agreement": "The methods agree on the sign. In r²SCAN, PBEsol and RPBE it raises the work of separation of the boundary. They span 0.02 eV, or 6% of the largest."}, "with_the_guest_left_where_that_cut_finds_it": {"form": "in place of Al, 0.5 Å beneath the outermost plane of a face, though open to the vacuum", "r²SCAN": {"site_without_the_guest": {"neighbours": "8 Al at a mean 2.82 Å"}, "guest_to_neighbours_A": {"Al": [2.74, 2.76, 2.77, 2.78, 2.79, 2.82, 2.82, 2.82]}, "largest_move_of_the_host_A": 0.17, "guest_Bader_charge_e": 0.87, "change_in_work_function_eV": -0.09, "segregation_energy_eV": 1.01}, "change_in_work_of_separation_eV_per_guest": {"r²SCAN": 1.17, "PBEsol": 1.22, "RPBE": 1.12}, "at_this_coverage": {"r²SCAN": {"J_m2": 0.15, "percent_of_the_clean_work": 9.4}}, "agreement": "The methods agree on the sign. In r²SCAN, PBEsol and RPBE it raises the work of this parting, which isn't the easiest. They span 0.10 eV, or 8% of the largest."}}, "structure": {"about": "The lowest form at the boundary, relaxed in r²SCAN, in Å, from the guest outwards. The boundary is normal to z.", "cell": [[11.984, 0.0, 0.0], [0.0, 10.184, 0.0], [0.0, 0.0, 27.392]], "atoms": "Ti 0.00 0.00 0.00; Al -2.01 -1.85 0.01; Al 2.01 -1.86 0.01; Al 0.00 -2.14 1.77; Al 0.00 -2.19 -1.73; Al 0.00 1.82 -2.12; Al 0.00 1.83 2.13; Al -1.99 -0.10 -1.98; Al 1.99 -0.10 -1.98; Al -1.98 -0.07 1.99; Al 1.98 -0.08 1.99; Al -1.94 2.10 -0.02; Al 1.95 2.11 -0.02; Al 0.00 -0.57 -3.95; Al 4.01 0.10 0.01; Al 0.00 -0.53 3.98; Al -4.02 0.11 0.01; Al 0.00 4.23 0.37; Al 2.01 -4.15 1.36; Al -2.02 -4.15 1.35; Al -1.99 -2.55 -3.59; Al 2.00 -2.55 -3.59; Al -1.99 -4.24 -1.26; Al -1.99 -2.52 3.64; Al 1.99 -2.52 3.64; Al 2.01 -4.24 -1.26; Al 3.99 -2.15 1.76; Al -4.00 -2.15 1.76; Al -3.99 -2.19 -1.72; Al 3.99 -2.20 -1.72; Al -3.98 1.86 -2.11; Al 3.99 1.85 -2.11; Al -1.97 3.66 -2.58; Al -3.99 1.85 2.16; Al 3.99 1.84 2.16; Al 1.99 3.66 -2.59; Al -1.98 1.38 -4.27; Al -1.98 3.67 2.58; Al 1.98 3.68 2.58; Al 1.99 1.38 -4.27; Al -1.98 1.42 4.27; Al 1.99 1.41 4.27; Al 0.00 -4.55 3.15; Al 0.01 -4.57 -3.12; Al -3.99 -0.56 -3.92; Al 4.00 -0.56 -3.92; Al 3.99 -0.53 3.96; Al -3.99 -0.53 3.96; Al 0.00 3.30 -4.62; Al 0.00 3.33 4.65; Al -3.96 4.16 0.28; Al 3.96 4.16 0.33; Al 0.00 -2.98 -5.50; Al 0.00 -2.94 5.53; Al 5.99 -1.86 0.01; Al -1.99 -0.99 -5.88; Al 2.01 -0.99 -5.87; Al -5.99 -0.10 -1.99; Al -2.00 -0.96 5.91; Al 2.00 -0.96 5.92; Al 5.99 -0.08 2.02; Al 0.01 0.98 -6.25; Al 0.01 1.02 6.28; Al 5.99 2.18 -0.01; Al -3.98 -4.58 -3.12; Al 3.99 -4.57 -3.12; Al -3.99 -4.56 3.16; Al 4.00 -4.56 3.16; Al -3.98 3.30 -4.61; Al 3.99 3.30 -4.61; Al -3.98 3.32 4.64; Al 3.98 3.32 4.65; Al -2.00 -4.92 5.09; Al 2.00 -4.92 5.09; Al -1.99 -4.95 -5.07; Al 2.00 -4.95 -5.07; Al -3.99 -2.97 -5.49; Al 4.00 -2.97 -5.49; Al -3.99 -2.94 5.51; Al -5.99 -4.17 1.34; Al 4.00 -2.94 5.51; Al -5.99 -2.56 -3.59; Al -5.99 -4.24 -1.26; Al 5.99 -2.53 3.63; Al -3.99 0.98 -6.23; Al 4.00 0.98 -6.23; Al -5.99 3.66 -2.59; Al -5.99 1.40 -4.27; Al 5.99 3.67 2.59; Al -3.99 1.02 6.27; Al -5.99 1.42 4.28; Al 4.00 1.01 6.27; Al -1.99 2.93 -6.64; Al 2.01 2.93 -6.64; Al -1.99 2.96 6.66; Al 2.00 2.96 6.66; Al 0.01 -1.41 -7.81; Al 0.01 -1.37 7.85; Al -1.99 -3.38 -7.43; Al 2.01 -3.38 -7.43; Al -1.99 -3.35 7.46; Al 2.00 -3.35 7.46; Al -5.98 -0.99 -5.86; Al -1.99 0.58 -8.19; Al 2.01 0.58 -8.19; Al -5.99 -0.95 5.90; Al -1.99 0.62 8.22; Al 2.01 0.61 8.22; Al 0.01 4.86 -7.03; Al 0.00 4.89 7.05; Al -3.99 -1.41 -7.80; Al 4.00 -1.41 -7.80; Al -3.99 -1.37 7.84; Al 4.01 -1.37 7.84; Al 0.01 2.55 -8.60; Al 0.01 2.59 8.62; Al -5.98 -4.95 -5.07; Al 5.99 -4.92 5.10; Al -5.98 2.92 -6.64; Al -5.99 2.96 6.66; Al -3.99 4.86 -7.03; Al 4.00 4.86 -7.03; Al -3.99 4.90 7.05; Al 4.00 4.90 7.05; Al -3.99 2.56 -8.60; Al 4.01 2.56 -8.60; Al -3.98 2.59 8.62; Al 4.01 2.59 8.62; Al 0.01 0.16 -10.07; Al -1.99 -1.84 -9.75; Al 2.01 -1.84 -9.75; Al -5.98 -3.38 -7.43; Al 0.01 0.20 10.12; Al -5.99 -3.34 7.46; Al -1.99 -1.80 9.78; Al 0.01 -3.75 9.43; Al 2.01 -1.80 9.78; Al -5.98 0.58 -8.18; Al 0.01 -3.79 -9.42; Al -5.98 0.61 8.22; Al -1.99 4.49 -9.04; Al 2.01 4.49 -9.04; Al -1.99 4.52 9.07; Al 2.01 4.52 9.07; Al -3.99 0.16 -10.06; Al 4.01 0.16 -10.07; Al -3.98 0.20 10.12; Al 4.01 0.20 10.12; Al -3.98 -3.75 9.42; Al 4.00 -3.75 9.42; Al -3.98 -3.79 -9.42; Al 4.01 -3.79 -9.42; Al -1.98 2.20 -10.54; Al 2.01 2.19 -10.54; Al -1.99 2.23 10.57; Al 2.01 2.22 10.57; Al -5.98 -1.84 -9.75; Al -5.98 -1.80 9.78; Al -5.98 4.49 -9.04; Al -5.98 4.53 9.07; Al 0.01 4.14 -11.09; Al 0.02 4.18 11.09; Al 0.01 -2.29 -11.69; Al 0.01 -2.25 11.71; Al -1.98 -0.20 -11.94; Al 2.01 -0.20 -11.94; Al -1.98 -0.14 11.98; Al 2.01 -0.14 11.98; Al -5.98 2.19 -10.54; Al -5.98 2.23 10.58; Al -1.99 -4.22 -11.52; Al 2.01 -4.22 -11.52; Al -1.98 -4.19 11.56; Al 2.01 -4.19 11.56; Al 0.01 1.79 -12.35; Al -3.98 4.14 -11.09; Al 4.01 4.14 -11.09; Al -3.98 4.17 11.09; Al 4.01 4.17 11.09; Al -3.99 -2.29 -11.69; Al -3.98 -2.25 11.71; Al 4.01 -2.28 -11.69; Al 4.01 -2.25 11.71; Al 0.01 1.89 12.45; Al -3.98 1.79 -12.35; Al 4.01 1.79 -12.35; Al -3.98 1.89 12.45; Al 4.01 1.89 12.45; Al -5.98 -0.20 -11.94; Al -5.98 -0.14 11.98; Al -5.98 -4.22 -11.52; Al -5.98 -4.19 11.56; Al 0.01 -0.50 -13.69; Al -1.98 3.62 -13.35; Al 2.01 3.62 -13.35; Al -1.98 -2.46 -13.69; Al 2.01 -2.46 -13.69; Al -3.98 -0.50 -13.69; Al 4.01 -0.50 -13.69; Al 0.01 -4.53 13.68; Al -3.98 -4.53 13.68; Al 4.01 -4.53 13.68; Al -5.98 3.62 -13.35; Al -5.98 -2.46 -13.69"}, "notes_on_the_results": {"doubts": ["In our tests transition metals in aluminium still felt their images in cells of this size, so the values may be off by about 0.1 eV, which can be all of a weak binding."]}, "run_times": ["relaxations with the learned potential PET-MAD, which propose the guest's sites, 3 runs (204 to 256 atoms): 135 to 331 s each on 16 vCPUs (AMD EPYC, Intel Xeon).", "r²SCAN relaxation, 21 runs (204 to 257 atoms): 43 to 487 s each on 8 vCPUs (AMD EPYC, AMD EPYC 9755, Intel Xeon, Intel Xeon 6975P-C).", "r²SCAN single point, with a search for lower electronic states, in the DFT code (256 atoms): 18 s on one H200.", "r²SCAN single point, with a search for lower electronic states, in the DFT code (256 atoms): 140 s on 32 vCPUs (AMD EPYC).", "PBEsol stresses of the perfect crystal, for its lattice, in the DFT code (1 atoms): 4 s on 16 vCPUs (AMD EPYC).", "PBEsol single point, with a search for lower electronic states, in the DFT code, 5 runs (204 to 256 atoms): 14 to 26 s each on one H100.", "RPBE stresses of the perfect crystal, for its lattice, in the DFT code (1 atoms): 4 s on 16 vCPUs (AMD EPYC).", "RPBE single point, with a search for lower electronic states, in the DFT code, 5 runs (204 to 256 atoms): 14 to 29 s each on one H100.", "r²SCAN single point, with a search for lower electronic states, in the DFT code, 9 runs (204 atoms): 295 to 597 s each on 16 vCPUs (AMD EPYC, AMD EPYC 9755, Intel Xeon, Intel Xeon 6975P-C).", "PBEsol single point, with a search for lower electronic states, in the DFT code, 2 runs (204 atoms): 113 to 167 s each on 16 vCPUs (AMD EPYC).", "RPBE single point, with a search for lower electronic states, in the DFT code, 2 runs (204 atoms): 238 to 257 s each on 16 vCPUs (AMD EPYC 9755, Intel Xeon).", "r²SCAN single point, with a search for lower electronic states, in the DFT code, in which at least one calculation stopped for want of memory: 160 s on 16 vCPUs (AMD EPYC 9755).", "r²SCAN single point, with a search for lower electronic states, in the DFT code, 3 runs (204 atoms): 27 to 47 s each on one H100."]}